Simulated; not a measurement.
{"material": "P2/c NiWO₄(120) on Pna2₁ ZnSiN₂(010)", "family": "junctions of semiconductors and insulators", "design": {"substrate": "ZnSiN2", "film": "NiWO4", "fit": 1}, "method": "One abrupt interface between two stoichiometric slabs in vacuum, at 0 K, with the film strained to the substrate. Indices are on the axes of each space group's standard setting. Each crystal was relaxed beforehand in r²SCAN+rVV10 in VASP. The learned potential PET-MAD ranked its faces and endings, and with D3 chose the arrangement, and but for magnetic metals and some other magnets set the film's thinning and inner displacements and each slab's far face, which DFT holds as they are. r²SCAN+rVV10 in our DFT code (PAW, 480 eV, dipole correction) relaxed up to 6 Å on each side of the interface, and the same atoms of each slab alone, for up to three pairs of endings. The values are those of the pair with the highest work of separation less the cost of its two cuts, which is the potential's less what the bare slabs gain in DFT. Band edges are those of the unstrained bulk crystals in HSE06, plus any spin–orbit shift from r²SCAN in VASP, lined up by the atoms' potentials in each slab's middle, and followed to the interface along any field there.", "check_against_measurements": {"summary": "The valence offsets were compared with published measurements on 103 pairs, whatever face was measured, and the conduction offsets on 40, many of them derived from measured gaps. They were 0.91 and 0.93 eV off (root mean square). Half of the valence offsets were within 0.38 eV, but 19 missed by over 1 eV, and the worst by 3.9 eV. Sorted afterwards, those with a face that is said to be made neutral by a partly filled plane, or with a warning of a field, did no better than predicting no change, and those with a gap of over 6 eV were about 1.2 eV off. The work and the dipole are unchecked. About a fifth of the library was added after this comparison: most of its magnets, ordered alloys and semimetals, every crystal of over 24 atoms, and those with Pr, Nd or a noble gas.", "properties": {"valence offset": {"bar": "missed, with a mean error in a change of 0.92 eV, against a bar of 0.35 and 1.76 for predicting no change", "least_change_taken_as_resolved": "0.95 eV"}, "conduction offset": {"bar": "missed, with a mean error in a change of 0.70 eV, against a bar of 0.35 and 1.42 for predicting no change", "least_change_taken_as_resolved": "0.95 eV"}}}, "warnings": ["HSE06 can miss a magnet's gap by over 1 eV. It makes those of iron(III)'s and chromium(III)'s oxides too wide, and those of manganese(II)'s compounds too narrow.", "Nothing tests how far the two crystals would react in time, or whether this interface could be grown. Other faces, endings or oxygen contents can give very different values."], "caution": "Some of these results are doubtful; see the notes after them.", "substrate": {"formula": "ZnSiN2", "space_group": "Pna2_1", "lattice_lengths_A": [5.229, 6.244, 5.019], "face": "(010)", "cells_in_the_ending": 1, "outer_planes_before_relaxing": "ZnSiN, N at 0.3 Å, ZnSiN at 1.7 Å, N at 1.9 Å", "on_the_relaxed_bare_face": "each element's outermost atom lies at a depth of 0.0 Å for N, 0.3 Å for Zn and 0.5 Å for Si", "hse06_gap_eV": 4.88, "r2scan_rvv10_gap_without_spin_orbit_coupling_eV": 3.86, "spin_orbit_coupling_included": true, "bare_ionisation_energy_eV": 7.25, "bare_electron_affinity_eV": 2.37}, "film": {"formula": "NiWO4", "space_group": "P2/c", "lattice_lengths_A": [4.557, 5.634, 4.89], "face": "(120)", "cells_in_the_ending": 1, "outer_planes_before_relaxing": "Ni, O₂ at 0.4 Å, WO at 1.4 Å, O₃ at 1.7 Å (the cut goes through a plane of O₄, and leaves it partly filled, with O₂)", "on_the_relaxed_bare_face": "each element's outermost atom lies at a depth of 0.0 Å for O, 0.6 Å for Ni and 1.3 Å for W", "note": "The lattice lengths are the unstrained crystal's, and the bare levels the strained film's.", "hse06_gap_eV": 3.89, "r2scan_rvv10_gap_without_spin_orbit_coupling_eV": 2.11, "spin_orbit_coupling_included": false, "bare_ionisation_energy_eV": 8.16, "bare_electron_affinity_eV": 4.27}, "fit": "1 cell of NiWO₄(120) on 2 of ZnSiN₂(010), with [001] along [001], in 52.5 Å² and 192 atoms; the film is strained by +2.6% and −2.4% in the plane and +0.4% along its normal", "values": {"valence_offset_eV": -0.68, "conduction_offset_eV": -1.67, "work_of_separation_J_per_m2": 1.65, "shortest_distance_across_A": 1.63, "interface_dipole_eV": 0.24, "alignment": "staggered (type II), with the lower conduction edge in NiWO₄ and the higher valence edge in ZnSiN₂"}, "standard_errors": {}, "definitions": {"valence_offset_eV": "The film's valence edge less the substrate's.", "conduction_offset_eV": "The film's conduction edge less the substrate's.", "work_of_separation_J_per_m2": "The energy to part the interface into two relaxed slabs, with the film still strained.", "shortest_distance_across_A": "The shortest distance between an atom of the substrate and one of the film.", "interface_dipole_eV": "How far joining raises the film's levels against the substrate's, from where a common vacuum level puts them."}, "search": ["the learned potential PET-MAD, with D3's dispersion, relaxed 64 placings of 2 pairs of endings, and has a work of separation of 1.28 J/m² for this one", "ZnSiN₂ ends, before relaxing and in one cell of its face, in ZnSiN, N at 0.3 Å, ZnSiN at 1.7 Å, N at 1.9 Å", "NiWO₄ ends, before relaxing and in one cell of its face, in Ni, O₂ at 0.4 Å, WO at 1.4 Å, O₃ at 1.7 Å (the cut goes through a plane of O₄, and leaves it partly filled, with O₂)", "the potential has no spin, and was given Mg in place of Ni"], "other_endings": ["in the same DFT with ZnSiN₂ ending in another arrangement of the same planes, which ranks 0.10 J/m² behind: valence offset −0.30 eV, conduction offset −1.29 eV, dipole +0.58 eV and work of separation 1.45 J/m², with a bare ionisation energy of 7.28 eV for ZnSiN₂ and O–Si nearest across (its joined cell's furthest atom, of O, moved 0.80 Å)"], "bonding": "shortest distance across 1.63 Å (O–Si, the film's atom first); contacts within 1.17 times their covalent radii and 0.7 Å of both atoms' shortest: O–Si 3.8 per nm² at 1.63–1.74 Å, W–N 1.9 per nm² at 2.13 Å, Ni–N 1.9 per nm² at 2.14 Å, Ni–Zn 1.9 per nm² at 2.72 Å", "magnetism": ["bulk NiWO₄ is antiferromagnetic, with 1.6 µB on Ni, which came lowest from 7 collinear starts in VASP's r²SCAN before it was relaxed, by 11 meV for each magnetic atom; longer and non-collinear orders weren't tried, and the real crystal's may differ", "in our DFT code's spheres, which differ from VASP's, its magnetic atoms nearest the interface have 1.5 µB on Ni, against 1.6 µB on Ni at the bare face; inside the slab they have 1.6 µB on Ni", "NiWO₄'s cells are counted as magnetic ones, and its slab's moments needn't cancel", "NiWO₄'s edges leave out spin–orbit coupling", "with spins started as in the bulk, the joined cell has 0.0 µB, and its parts 0.0"], "moments_of_the_structures_atoms_bohr_magnetons": [0.0, -0.0, -0.0, 0.0, 0.0, -0.0, 0.0, 0.0, 0.0, 0.0, -0.0, 0.0, 0.0, 0.0, 0.0, 0.0, -0.0, 0.0, 0.0, 0.0, 0.0, 0.0, 0.0, 0.0, 0.0, 0.0, 0.0, 0.0, 0.0, 0.0, 0.0, 0.0, 0.0, 0.0, -0.0, 0.0, 0.0, -0.0, 0.0, -0.0, 0.0, 0.0, -0.0, -0.0, 0.0, -0.0, 0.01, 0.09, -0.0, -0.0, -0.0, 0.0, 0.0, 0.0, -0.0, 0.0, 0.0, 0.0, 0.0, -0.0, 0.0, 0.0, 0.0, 0.0, -0.0, -0.0, 0.0, 0.0, 0.0, -0.0, 0.0, 0.0, 0.0, 0.0, -0.0, 0.0, 0.0, 0.0, 0.0, 0.0, 0.0, -0.0, 0.0, 0.0, 0.0, 0.0, 0.0, 0.0, 0.01, 0.0, 0.0, 0.0, 0.02, 0.0, 0.01, 0.02, -1.59, -0.03, -0.05, -0.01, -0.03, 0.03, 0.02, -0.04, 0.0, 1.65, 0.02, -0.1, 0.02, -0.07, -1.64, 0.0, 0.02, -0.05, -0.07, 0.03, -0.0, -1.63, -0.05, 0.02, -0.03, 0.04, 1.64, -0.01, -0.01, 0.06, 0.05, -0.02, -0.0, 1.63, 0.06, -0.02, 0.02, -0.06, -1.63, 0.0, 0.01, -0.06, -0.06, 0.02, 0.0, -1.62, -0.06, 0.02, -0.02, 0.06, 1.62, -0.0, -0.02, 0.06, 0.06, -0.01, -0.0, 1.62, 0.06, -0.02, 0.02, -0.06, -1.63, 0.0, 0.01, -0.06, -0.06, 0.01, 0.0, -1.63, -0.05, 0.02, -0.02, 0.05, 1.61, 0.0, -0.04, 0.07, 0.04, -0.02, 0.01, 1.61, 0.08, -0.02, 0.03, -0.03, -1.58, -0.01, 0.03, -0.01, -0.03, 0.04, 0.01, 0.01, 0.05, 1.47], "structure": {"cell_A": [[5.019, 0.0, 0.0], [0.0, 10.458, 0.0], [0.0, 0.0, 51.84]], "symbols": "N Zn Si N N Si Zn N N Zn Si N N Si Zn N N Zn Si N N Si Zn N N Zn Si N N Si Zn N N Zn Si N N Si Zn N N Zn Si N N Si Zn N N Zn Si N N Si Zn N N Zn Si N N Si Zn N N Zn Si N N Si Zn N N Zn Si N N Si Zn N N Zn Si N N Si Zn N N Zn Si N N Si Zn N Ni O O W O O O O W Ni O O O O Ni W O O O O W Ni O O O O Ni W O O O O W Ni O O O O Ni W O O O O W Ni O O O O Ni W O O O O W Ni O O O O Ni W O O O O W Ni O O O O Ni W O O O O W Ni O O O O Ni W O O O O W O O Ni", "substrate_atoms": 96, "positions_from_the_learned_potential_A": [[0.75, 2.89, 6.73], [4.91, 4.56, 7.05], [2.29, 3.15, 7.22], [3.0, 4.67, 7.12], [3.0, 2.05, 8.3], [2.5, 0.39, 8.48], [5.01, 2.13, 8.41], [0.76, 0.28, 8.65], [3.27, 4.96, 9.9], [2.51, 3.07, 10.09], [5.02, 4.85, 10.06], [0.47, 3.17, 10.21], [0.48, 0.56, 11.45], [5.02, 2.23, 11.61], [2.51, 0.44, 11.63], [3.28, 2.32, 11.77], [0.77, 2.91, 13.01], [0.0, 4.79, 13.17], [2.51, 2.99, 13.17], [2.99, 4.67, 13.34], [2.99, 2.05, 14.56], [2.51, 0.38, 14.73], [0.0, 2.18, 14.74], [0.77, 0.29, 14.9], [3.28, 4.94, 16.13], [2.51, 3.05, 16.29], [5.02, 4.85, 16.29], [0.48, 3.18, 16.46], [0.48, 0.56, 17.69], [5.02, 2.23, 17.85], [2.51, 0.44, 17.86], [3.28, 2.32, 18.02], [0.77, 2.91, 19.24], [5.01, 4.79, 19.4], [2.51, 2.99, 19.42], [2.98, 4.67, 19.56], [3.0, 2.04, 20.8], [2.52, 0.37, 20.99], [0.01, 2.13, 20.94], [0.78, 0.25, 21.14], [3.25, 4.95, 22.33], [2.53, 3.07, 22.54], [4.98, 4.81, 22.47], [0.52, 3.18, 22.6], [0.55, 0.6, 23.91], [5.0, 2.19, 23.94], [2.48, 0.77, 24.06], [3.38, 2.5, 24.22], [0.75, 8.12, 6.73], [4.91, 9.79, 7.05], [2.29, 8.38, 7.22], [3.0, 9.9, 7.12], [3.0, 7.28, 8.3], [2.5, 5.61, 8.48], [5.01, 7.36, 8.41], [0.76, 5.51, 8.65], [3.27, 10.19, 9.9], [2.51, 8.3, 10.09], [5.02, 10.07, 10.06], [0.47, 8.4, 10.21], [0.48, 5.79, 11.45], [5.02, 7.46, 11.61], [2.51, 5.67, 11.63], [3.28, 7.55, 11.77], [0.77, 8.13, 13.01], [0.0, 10.02, 13.17], [2.51, 8.22, 13.17], [2.99, 9.89, 13.34], [2.99, 7.28, 14.56], [2.51, 5.61, 14.73], [0.0, 7.41, 14.74], [0.77, 5.52, 14.9], [3.28, 10.17, 16.13], [2.51, 8.28, 16.29], [5.02, 10.08, 16.29], [0.48, 8.41, 16.46], [0.48, 5.79, 17.69], [5.02, 7.46, 17.85], [2.51, 5.67, 17.86], [3.28, 7.55, 18.02], [0.77, 8.14, 19.25], [0.01, 10.02, 19.42], [2.51, 8.23, 19.42], [3.0, 9.9, 19.59], [2.97, 7.3, 20.82], [2.49, 5.63, 20.93], [5.01, 7.43, 20.97], [0.75, 5.55, 21.11], [3.3, 10.2, 22.43], [2.5, 8.36, 22.63], [0.03, 10.08, 22.6], [0.48, 8.38, 22.72], [0.35, 5.66, 23.94], [4.92, 7.36, 24.0], [2.26, 5.85, 23.85], [3.24, 7.43, 24.25], [0.72, 0.23, 44.52], [4.49, 1.66, 44.96], [0.79, 8.86, 45.11], [1.52, 7.8, 43.86], [3.15, 8.43, 43.68], [1.55, 6.06, 44.19], [2.9, 3.63, 43.77], [2.26, 0.96, 43.54], [3.75, 2.16, 43.42], [1.31, 4.54, 42.87], [4.57, 5.44, 42.4], [4.87, 0.32, 42.62], [0.34, 2.74, 42.56], [0.63, 8.09, 42.33], [3.89, 9.11, 41.95], [1.32, 1.1, 41.58], [2.89, 2.11, 41.44], [2.09, 9.99, 41.23], [3.08, 7.42, 41.13], [2.23, 4.82, 41.06], [3.83, 5.79, 40.86], [1.34, 8.21, 40.38], [4.59, 9.29, 40.0], [4.74, 4.19, 39.97], [0.4, 6.51, 39.95], [0.51, 1.48, 40.04], [3.78, 2.5, 39.56], [1.28, 4.92, 39.06], [2.88, 5.89, 38.86], [2.09, 3.36, 38.75], [3.0, 0.72, 38.73], [2.21, 8.64, 38.62], [3.81, 9.62, 38.43], [1.3, 1.55, 38.0], [4.6, 2.64, 37.61], [4.7, 8.02, 37.54], [0.39, 10.3, 37.53], [0.49, 5.22, 37.47], [3.79, 6.31, 37.07], [1.28, 8.7, 36.65], [2.87, 9.67, 36.45], [2.09, 7.14, 36.35], [3.0, 4.51, 36.32], [2.21, 1.97, 36.21], [3.8, 2.94, 36.02], [1.29, 5.34, 35.6], [4.59, 6.42, 35.2], [4.69, 1.35, 35.14], [0.38, 3.62, 35.12], [0.48, 9.01, 35.06], [3.78, 10.09, 34.67], [1.27, 2.02, 34.24], [2.87, 3.0, 34.05], [2.08, 0.46, 33.94], [2.99, 8.29, 33.92], [2.2, 5.75, 33.81], [3.8, 6.73, 33.62], [1.29, 9.12, 33.19], [4.59, 10.21, 32.79], [4.69, 5.13, 32.73], [0.38, 7.41, 32.72], [0.48, 2.33, 32.66], [3.77, 3.42, 32.26], [1.27, 5.81, 31.84], [2.86, 6.78, 31.64], [2.08, 4.25, 31.53], [2.98, 1.61, 31.51], [2.19, 9.54, 31.4], [3.78, 0.04, 31.23], [1.29, 2.44, 30.76], [4.58, 3.5, 30.19], [4.68, 8.9, 30.34], [0.31, 0.76, 30.3], [0.51, 6.11, 30.24], [3.76, 7.21, 29.86], [1.24, 9.59, 29.41], [2.81, 0.15, 29.27], [2.02, 7.99, 29.09], [2.99, 5.45, 29.07], [2.16, 2.86, 28.89], [3.77, 3.93, 28.67], [1.21, 6.33, 28.2], [4.51, 7.34, 27.88], [4.73, 2.18, 27.78], [0.17, 4.59, 27.55], [0.48, 9.96, 27.89], [3.78, 0.41, 27.58], [1.36, 2.71, 27.06], [2.8, 3.92, 26.81], [2.18, 1.26, 26.65], [2.99, 9.38, 26.54], [2.34, 6.49, 26.55], [3.6, 7.76, 26.35], [0.31, 7.9, 25.49], [0.66, 2.99, 25.32], [4.2, 4.32, 25.48]], "relaxed_positions_A": [[0.75, 2.89, 6.73], [4.91, 4.56, 7.05], [2.29, 3.15, 7.22], [3.0, 4.67, 7.12], [3.0, 2.05, 8.3], [2.5, 0.39, 8.48], [5.01, 2.13, 8.41], [0.76, 0.28, 8.65], [3.27, 4.96, 9.9], [2.51, 3.07, 10.09], [5.02, 4.85, 10.06], [0.47, 3.17, 10.21], [0.48, 0.56, 11.45], [5.02, 2.23, 11.61], [2.51, 0.44, 11.63], [3.28, 2.32, 11.77], [0.77, 2.91, 13.01], [0.0, 4.79, 13.17], [2.51, 2.99, 13.17], [2.99, 4.67, 13.34], [2.99, 2.05, 14.56], [2.51, 0.38, 14.73], [0.0, 2.18, 14.74], [0.77, 0.29, 14.9], [3.28, 4.94, 16.13], [2.51, 3.05, 16.29], [5.02, 4.85, 16.29], [0.48, 3.18, 16.46], [0.48, 0.56, 17.69], [5.02, 2.23, 17.85], [2.51, 0.44, 17.86], [3.28, 2.32, 18.02], [0.77, 2.9, 19.25], [5.01, 4.79, 19.4], [2.51, 2.99, 19.42], [2.98, 4.67, 19.57], [2.99, 2.03, 20.8], [2.51, 0.37, 21.01], [0.01, 2.12, 20.94], [0.78, 0.24, 21.16], [3.24, 4.94, 22.33], [2.53, 3.06, 22.51], [4.98, 4.8, 22.47], [0.52, 3.17, 22.6], [0.54, 0.6, 23.94], [5.02, 2.21, 23.95], [2.48, 0.75, 24.11], [3.38, 2.51, 24.22], [0.75, 8.12, 6.73], [4.91, 9.79, 7.05], [2.29, 8.38, 7.22], [3.0, 9.9, 7.12], [3.0, 7.28, 8.3], [2.5, 5.61, 8.48], [5.01, 7.36, 8.41], [0.76, 5.51, 8.65], [3.27, 10.19, 9.9], [2.51, 8.3, 10.09], [5.02, 10.07, 10.06], [0.47, 8.4, 10.21], [0.48, 5.79, 11.45], [5.02, 7.46, 11.61], [2.51, 5.67, 11.63], [3.28, 7.55, 11.77], [0.77, 8.13, 13.01], [0.0, 10.02, 13.17], [2.51, 8.22, 13.17], [2.99, 9.89, 13.34], [2.99, 7.28, 14.56], [2.51, 5.61, 14.73], [0.0, 7.41, 14.74], [0.77, 5.52, 14.9], [3.28, 10.17, 16.13], [2.51, 8.28, 16.29], [5.02, 10.08, 16.29], [0.48, 8.41, 16.46], [0.48, 5.79, 17.69], [5.02, 7.46, 17.85], [2.51, 5.67, 17.86], [3.28, 7.55, 18.02], [0.77, 8.14, 19.25], [0.01, 10.02, 19.42], [2.51, 8.23, 19.42], [3.0, 9.89, 19.6], [2.97, 7.3, 20.83], [2.48, 5.63, 20.94], [5.0, 7.43, 20.98], [0.75, 5.54, 21.12], [3.29, 10.19, 22.46], [2.49, 8.33, 22.64], [0.02, 10.07, 22.62], [0.46, 8.37, 22.75], [0.34, 5.63, 23.95], [4.91, 7.33, 24.02], [2.28, 5.77, 23.93], [3.22, 7.4, 24.29], [0.72, 0.27, 44.45], [4.5, 1.7, 44.89], [0.79, 8.9, 45.03], [1.52, 7.84, 43.79], [3.15, 8.47, 43.6], [1.55, 6.1, 44.12], [2.91, 3.68, 43.7], [2.26, 1.0, 43.47], [3.75, 2.2, 43.35], [1.32, 4.58, 42.8], [4.57, 5.49, 42.32], [4.87, 0.36, 42.55], [0.35, 2.78, 42.49], [0.63, 8.13, 42.26], [3.89, 9.15, 41.88], [1.32, 1.14, 41.51], [2.89, 2.15, 41.36], [2.1, 10.03, 41.15], [3.08, 7.46, 41.05], [2.23, 4.86, 40.99], [3.83, 5.83, 40.79], [1.35, 8.25, 40.3], [4.59, 9.33, 39.92], [4.74, 4.23, 39.89], [0.4, 6.55, 39.87], [0.52, 1.52, 39.97], [3.78, 2.55, 39.48], [1.28, 4.96, 38.98], [2.88, 5.93, 38.79], [2.09, 3.4, 38.68], [3.0, 0.76, 38.65], [2.21, 8.69, 38.55], [3.81, 9.66, 38.35], [1.3, 1.59, 37.93], [4.6, 2.68, 37.53], [4.7, 8.06, 37.47], [0.39, 10.34, 37.46], [0.49, 5.26, 37.4], [3.79, 6.35, 37.0], [1.28, 8.74, 36.58], [2.87, 9.72, 36.38], [2.09, 7.18, 36.27], [3.0, 4.55, 36.25], [2.21, 2.01, 36.14], [3.8, 2.98, 35.95], [1.3, 5.38, 35.52], [4.59, 6.46, 35.13], [4.69, 1.39, 35.07], [0.38, 3.66, 35.05], [0.49, 9.05, 34.99], [3.78, 10.13, 34.59], [1.27, 2.07, 34.17], [2.87, 3.04, 33.97], [2.08, 0.5, 33.87], [2.99, 8.33, 33.84], [2.2, 5.79, 33.74], [3.8, 6.77, 33.54], [1.29, 9.16, 33.12], [4.59, 10.25, 32.72], [4.69, 5.17, 32.66], [0.38, 7.45, 32.64], [0.48, 2.37, 32.59], [3.78, 3.46, 32.19], [1.27, 5.85, 31.76], [2.86, 6.82, 31.57], [2.08, 4.29, 31.46], [2.99, 1.66, 31.44], [2.2, 9.58, 31.33], [3.8, 0.08, 31.14], [1.29, 2.51, 30.73], [4.58, 3.51, 30.23], [4.69, 8.91, 30.28], [0.36, 0.79, 30.26], [0.48, 6.17, 30.19], [3.77, 7.21, 29.76], [1.26, 9.61, 29.37], [2.85, 0.16, 29.19], [2.04, 8.0, 29.05], [2.99, 5.47, 29.06], [2.18, 2.87, 28.89], [3.81, 3.95, 28.67], [1.22, 6.33, 28.26], [4.55, 7.31, 27.87], [4.74, 2.17, 27.81], [0.29, 4.58, 27.7], [0.44, 9.98, 27.87], [3.79, 0.44, 27.47], [1.36, 2.76, 27.09], [2.89, 3.9, 26.79], [2.16, 1.28, 26.67], [2.98, 9.38, 26.57], [2.28, 6.52, 26.61], [3.57, 7.74, 26.36], [0.29, 7.9, 25.5], [0.64, 3.04, 25.34], [4.07, 4.23, 25.28]], "largest_force_eV_per_A": 0.06}, "notes_on_the_results": {"warnings": ["NiWO₄'s bare levels, and so the dipole, are those of its partly filled plane, and may be far from a real surface's. So may the line-up, where the crystals hardly bond.", "The joined cell has rearranged, moving an atom of O in NiWO₄ by 1.9 Å, and another search could end elsewhere.", "The crystals have begun to react or mix, and the values include that. These atoms have lost at least half of their shortest bonds to their own crystal, and are bonded to the other: 1 O of NiWO₄ (from Ni to Si)."]}, "run_times": ["structure search with the learned potential PET-MAD and D3 (192 atoms): 675 s on 16 vCPUs (AMD EPYC).", "r²SCAN+rVV10 potentials and edges of a bulk crystal in our DFT code, 2 runs (16 to 24 atoms): 5 to 18 s each on 16 vCPUs (AMD EPYC).", "HSE06 band edges of a bulk crystal in our DFT code (16 atoms): 12 s on 16 vCPUs (Intel Xeon).", "HSE06 band edges of a bulk crystal in our DFT code (24 atoms): 15 s on 60 vCPUs (AMD EPYC).", "r²SCAN+rVV10 relaxation of a slab in our DFT code, 6 runs (96 to 192 atoms): 56 to 3,870 s each on 16 vCPUs (AMD EPYC, Intel Xeon).", "r²SCAN+rVV10 single point of a slab in our DFT code, 5 runs (96 to 192 atoms): 22 to 534 s each on 16 vCPUs (AMD EPYC, Intel Xeon)."]}